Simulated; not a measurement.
{"title": "Zr dissolved in NbO-type WN", "series": ["Guests in NbO-type WN, between the sites", "Guests in NbO-type WN, on the W site", "Zr in conducting nitrides, between the sites", "Zr in conducting nitrides, on a metal's site"], "method": "Plane-wave PAW DFT in our DFT code, in a neutral periodic cell of the ideal crystal, of fixed size, at 0 K, with no zero-point energy or spin–orbit coupling. The learned potential PET-OMat-S 1.0 proposed starting structures, and gives none of the values. r²SCAN relaxed them with quicker settings: a 2×2×2 k-mesh, a smearing of 0.2 eV, coarser grids, larger cores for a host's late metals, and plane waves that fade out around 390 eV. r²SCAN's energies are single points at those structures, on a 6×6×6 mesh (interpolated from a coarser one) with that cutoff at 510 eV and a search for lower electronic and magnetic states, and are extrapolated from a smearing of 0.1 eV to none. PBEsol, RPBE and optB86b-vdW gave single points on the coarse mesh, with spin only where r²SCAN has moments and with those structures stretched to each one's own lattice, and take r²SCAN's correction for the mesh.", "definitions": "A solution energy is that of putting one guest atom in the crystal, and is positive where that costs energy. The guest comes from hexagonal close-packed Zr. A removed host atom goes to a reservoir at either of two limits. Each is where the host meets that pure element (body-centred cubic W; N₂ gas) or, if that comes first, where the other element's vacancies cost nothing. Each method has its own limits, which are named as in r²SCAN. These are outer bounds, which ignore antisites, the host's other compounds and any that the guest would form. A relaxation volume is by how much the defect would swell a free crystal, from the cell's pressure. The strain energy is roughly what that swelling would take off the solution energy, and hasn't been taken off. A route's highest saddle includes the making of any vacancy, and so is its activation energy in equilibrium, along its easiest direction. Routes and sites that aren't listed aren't compared, and may be lower.", "known_errors": "These solution energies haven't been checked against measurements. Interstitials' barriers in compounds haven't been checked against measurements. In tests, a final mesh 1.6 times as dense moved 9 solution energies by 0.03 eV on average (0.9% of their size, and 0.06 eV at most). Cells of twice the size moved 15 solution energies by 0.05 eV on average (1.4% of their size, and 0.19 eV at most). VASP in our DFT code's place moved 9 solution energies by 0.01 eV on average (0.3% of their size, and 0.03 eV at most).", "doubts": ["Some of these results are doubtful; see the notes after them."], "host": {"name": "NbO-type WN", "structure": "NbO type, which is rock salt with ordered vacancies on a quarter of both sites", "space_group": "Pm-3m (221)", "r²SCAN lattice constants, Å": [4.101, 4.101, 4.101], "r²SCAN bulk modulus, GPa": 371, "supercell": "96 sites, at least 11.6 Å from their images", "formation energy, eV per atom": {"r²SCAN": -0.48, "PBEsol": -0.55, "RPBE": -0.24, "optB86b-vdW": -0.54}, "r²SCAN mean Bader charges, e": {"W": 1.51, "N": -1.51}, "r²SCAN chemical potentials, in eV from the pure elements'": {"W-rich": {"W": 0.0, "N": -0.96}, "N-rich": {"W": -0.96, "N": 0.0}}}, "sites": {"on the W site": {"solution energy, eV": {"against pure W": {"r²SCAN": -0.87, "PBEsol": -0.71, "RPBE": -0.8, "optB86b-vdW": -0.81}, "W-rich": {"r²SCAN": -0.87, "PBEsol": -0.71, "RPBE": -0.8, "optB86b-vdW": -0.81}, "N-rich": {"r²SCAN": -1.83, "PBEsol": -1.8, "RPBE": -1.28, "optB86b-vdW": -1.9}}, "agreement": "r²SCAN, PBEsol, RPBE and optB86b-vdW put its value against pure W from -0.87 to -0.71 eV, a spread of 18% of r²SCAN's value.", "in r²SCAN": {"guest's nearest atoms' distances, Å": {"N": [2.14, 2.14, 2.14, 2.14]}, "guest's Bader charge, e": 1.91, "guest's Bader volume, Å³": 10.8, "guest's moment, μB": 0.0, "relaxation volume, Å³": 5.1, "those distances in the perfect crystal, Å": {"N": [2.05, 2.05, 2.05, 2.05]}, "guest's distance from the site, Å": 0.0, "largest move of a host atom, Å": 0.09, "strain energy of the fixed cell, eV": 0.03, "atoms around the guest (x y z from it, Å)": "N 2.14 0.00 0.00; N -2.14 0.00 0.00; N 0.00 0.00 2.14; N 0.00 0.00 -2.14; W -2.09 2.05 0.00; W -2.09 -2.05 0.00; W 2.09 2.05 0.00; W 2.09 -2.05 0.00; W 0.00 -2.05 -2.09; W 0.00 2.05 -2.10; W 0.00 -2.05 2.09; W 0.00 2.05 2.10"}}, "added, as an interstitial": {"solution energy, eV": {"r²SCAN": -1.02, "PBEsol": -1.61, "RPBE": -0.98, "optB86b-vdW": -1.5}, "agreement": "r²SCAN, PBEsol, RPBE and optB86b-vdW put it from -1.61 to -0.98 eV, a spread of 62% of r²SCAN's value.", "in r²SCAN": {"form": "The guest lies off the sites, 2.05 Å from the nearest.", "guest's nearest atoms' distances, Å": {"N": [2.17, 2.17, 2.17, 2.17, 2.17, 2.17]}, "guest's Bader charge, e": 1.98, "guest's Bader volume, Å³": 9.4, "guest's moment, μB": 0.0, "relaxation volume, Å³": 11.2, "atoms around the guest (x y z from it, Å)": "N -2.17 0.00 0.00; N 0.00 2.17 0.00; N 2.17 0.00 0.00; N 0.00 -2.17 0.00; N 0.00 0.00 2.17; N 0.00 0.00 -2.17; W 0.00 2.11 2.11; W -2.11 0.00 -2.11; W 2.11 0.00 -2.11; W 0.00 -2.11 2.11; W 0.00 -2.11 -2.11; W -2.11 0.00 2.11; W 2.11 0.00 2.11; W 0.00 2.11 -2.11; W -2.11 2.11 0.00; W 2.11 2.11 0.00; W -2.11 -2.11 0.00; W 2.11 -2.11 0.00", "strain energy of the fixed cell, eV": 0.13}}}, "compared": {"W-rich": {"lowest of these sites": {"r²SCAN": "interstitial", "PBEsol": "interstitial", "RPBE": "interstitial", "optB86b-vdW": "interstitial"}, "each route's highest saddle over the guest on its lowest site, eV": {"as an interstitial": {"r²SCAN": 6.35, "PBEsol": 6.56, "RPBE": 6.14, "optB86b-vdW": 6.32}}}, "N-rich": {"lowest of these sites": {"r²SCAN": "W site", "PBEsol": "W site", "RPBE": "W site", "optB86b-vdW": "W site"}, "each route's highest saddle over the guest on its lowest site, eV": {"as an interstitial": {"r²SCAN": 7.16, "PBEsol": 6.75, "RPBE": 6.44, "optB86b-vdW": 6.72}}}}, "notes_on_the_results": {"doubts": ["The route as an interstitial has doubts, which its own record lists."]}, "run_times": ["r²SCAN relaxation of the perfect supercell, in our DFT code (96 atoms): 46 s on 16 vCPUs (AMD EPYC).", "r²SCAN single points at the full cutoff, on the fine mesh with a search for lower electronic states, and on the coarse mesh, in our DFT code (96 atoms): 579 s on 16 vCPUs (AMD EPYC).", "single points in PBEsol, RPBE, optB86b-vdW, in our DFT code (96 atoms): 85 s on 8 vCPUs (AMD EPYC).", "relaxations of a reference crystal or molecule in each functional, in our DFT code, 8 runs (1 to 6 atoms): 7 to 15 s each on 8 vCPUs (AMD EPYC).", "a search for single sites' forms with the learned potential PET-OMat-S 1.0, which only proposes structures (96 atoms): 61 s on 4 vCPUs (AMD EPYC).", "r²SCAN relaxations of one site, in our DFT code (96 atoms): 61 s on 8 vCPUs (AMD EPYC 9755).", "r²SCAN single points at the full cutoff, on the fine mesh with a search for lower electronic states, and on the coarse mesh, in our DFT code, 3 runs (96 to 97 atoms): 36 to 58 s each on one H100.", "single points in PBEsol, RPBE, optB86b-vdW, in our DFT code, 2 runs (96 to 97 atoms): 15 to 29 s each on one H100.", "a search for forms and paths with the learned potential PET-OMat-S 1.0, which only proposes structures, 2 runs (97 atoms): 1,244 to 1,281 s each on 8 vCPUs (AMD EPYC, Intel Xeon).", "a stretch of the search for the lowest path, which is many r²SCAN relaxations and elastic bands, in our DFT code, 2 runs (97 atoms): 218 to 406 s each on one H100.", "a search for forms and paths with the learned potential PET-MAD-S 1.6, which only proposes structures (97 atoms): 4,470 s on 8 vCPUs (AMD EPYC)."]}